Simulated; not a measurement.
{"material": "amorphous As₄₆S₅₄", "family": "chalcogenide glasses", "design": {"Ge": 0, "As": 46, "Sb": 0, "Si": 0, "Ga": 0, "chalcogens": {"S": 100}}, "nominal_atomic_percent": {"As": 46, "S": 54.0}, "method": "One small cell of this glass, which a learned potential quenched from the melt. r²SCAN-D3 in the DFT code relaxed the atoms without spin, in a cell whose volume the potential had set, and HSE06 was run on the result. A gap lies between a cell's highest filled and lowest empty levels at Γ. The gap without tail states leaves about four orbitals per hundred atoms out of each band. The formation energy is from the elements' crystals, with no correction. The quench is many orders of magnitude faster than any real melt's, and the glass has no hydrogen or pores, so a deposited film may be denser or lighter. This composition may crystallise or unmix when it is really melted. In tests r²SCAN-D3 lowered the potential's resting cells by 20 to 75 meV/atom, so the potential's structures are approximate.", "check_against_measurements": "None of these values has been checked against measurements.", "atoms_in_the_cell": {"As": 36, "S": 42}, "shows_crystalline_order": false, "formation_energy_ev_per_atom": -0.058, "r2scan_gap_ev": 1.666, "r2scan_gap_without_tail_states_ev": 2.119, "hse06_gap_ev": 2.179, "hse06_gap_without_tail_states_ev": 2.677, "relaxation": {"converged": true, "steps": 58, "energy_change_ev": -3.096, "largest_force_left_ev_per_angstrom": 0.047}, "structure_from_the_learned_potential": {"cubic_cell_side_angstrom": 12.931, "positions_angstrom": {"As": [[7.47, 3.585, 10.527], [11.92, 9.634, 12.612], [8.112, 1.318, 3.925], [1.545, 7.098, 8.485], [6.796, 3.285, 5.992], [1.261, 0.401, 0.201], [1.08, 5.153, 10.119], [3.851, 8.164, 6.213], [9.899, 8.132, 6.879], [10.539, 12.195, 2.635], [0.345, 3.789, 0.555], [0.236, 12.108, 6.99], [10.186, 4.336, 1.045], [0.57, 12.58, 4.248], [9.896, 8.499, 10.304], [5.105, 1.671, 1.348], [0.089, 2.629, 5.98], [5.049, 10.232, 9.518], [0.888, 10.089, 4.329], [7.039, 4.554, 2.347], [2.9, 7.873, 2.805], [2.537, 0.227, 6.974], [5.837, 0.414, 10.711], [8.809, 9.453, 1.649], [8.412, 10.735, 8.458], [11.175, 5.354, 5.342], [2.071, 7.867, 11.907], [12.028, 12.267, 12.442], [6.623, 11.813, 12.562], [9.998, 0.398, 0.431], [10.721, 3.69, 8.561], [3.803, 3.041, 9.857], [12.3, 0.574, 10.264], [6.231, 8.848, 3.819], [9.987, 6.041, 10.875], [4.77, 4.418, 3.473]], "S": [[11.549, 7.612, 5.379], [8.966, 2.417, 9.272], [11.373, 8.349, 8.618], [8.26, 3.722, 4.148], [11.116, 9.333, 1.804], [1.852, 8.871, 9.882], [1.807, 2.304, 7.441], [0.121, 4.834, 6.516], [5.11, 7.564, 2.294], [7.152, 2.625, 1.147], [5.986, 7.59, 5.687], [5.756, 3.758, 8.992], [7.899, 5.739, 10.084], [10.352, 1.198, 3.837], [3.707, 6.696, 7.955], [6.286, 11.185, 7.822], [1.188, 1.612, 11.208], [0.357, 1.819, 1.727], [9.638, 5.002, 7.029], [3.064, 9.993, 3.627], [8.482, 11.353, 2.928], [8.885, 11.829, 12.115], [5.017, 2.58, 4.756], [1.161, 9.567, 0.248], [8.011, 8.529, 8.977], [9.51, 6.345, 0.146], [3.78, 3.449, 1.681], [2.63, 0.355, 4.69], [0.242, 6.516, 11.74], [4.009, 12.119, 10.204], [8.29, 8.013, 3.313], [3.136, 4.872, 11.027], [11.376, 3.425, 12.258], [4.608, 1.902, 11.914], [0.337, 11.737, 9.334], [1.123, 10.071, 6.587], [12.097, 4.97, 2.087], [7.725, 1.23, 6.144], [11.296, 1.901, 7.272], [6.463, 9.941, 11.329], [9.48, 10.324, 6.478], [2.701, 6.795, 4.792]]}}, "structure_relaxed_by_dft": {"cubic_cell_side_angstrom": 12.931, "positions_angstrom": {"As": [[7.681, 3.597, 9.972], [12.222, 10.613, 11.704], [7.26, 0.368, 4.199], [1.868, 7.353, 8.381], [6.847, 3.057, 5.94], [2.115, 0.973, 0.671], [1.425, 5.345, 9.912], [4.419, 8.031, 6.302], [9.803, 8.093, 7.37], [9.75, 11.044, 2.508], [0.66, 4.013, 0.771], [12.908, 12.417, 7.02], [10.484, 4.323, 1.402], [0.268, 12.619, 4.504], [10.87, 7.995, 10.686], [3.832, 2.074, 2.14], [0.143, 3.244, 5.398], [5.195, 10.159, 9.415], [0.889, 10.198, 4.721], [7.141, 3.449, 2.055], [2.924, 8.225, 3.057], [2.099, 0.839, 7.125], [6.105, 0.471, 10.127], [8.372, 8.444, 0.931], [8.853, 10.796, 9.168], [10.733, 5.883, 4.858], [2.098, 8.175, 11.917], [12.135, 12.542, 0.381], [6.615, 12.171, 12.279], [9.796, 0.145, 0.959], [10.67, 3.902, 7.723], [4.041, 3.142, 9.516], [12.501, 0.892, 11.191], [6.67, 8.414, 3.988], [10.117, 5.616, 10.961], [5.351, 4.808, 3.333]], "S": [[10.825, 8.093, 5.34], [9.149, 2.473, 8.659], [11.557, 7.294, 8.591], [8.175, 2.578, 3.904], [10.489, 8.888, 0.907], [1.816, 9.056, 9.857], [1.435, 3.016, 7.239], [12.692, 5.421, 5.949], [5.042, 7.989, 2.351], [5.97, 1.716, 1.319], [6.284, 6.887, 5.68], [5.945, 3.89, 8.48], [8.196, 5.784, 9.781], [9.138, 12.229, 4.504], [4.053, 6.765, 8.136], [6.953, 10.385, 7.976], [1.51, 2.047, 11.688], [0.763, 2.121, 2.109], [9.256, 5.213, 6.475], [2.961, 10.368, 3.82], [7.668, 10.454, 1.933], [8.877, 12.387, 11.941], [4.853, 3.198, 4.872], [0.938, 9.718, 0.118], [8.79, 8.764, 10.252], [9.132, 5.605, 0.086], [3.771, 4.293, 1.79], [2.306, 0.615, 4.879], [0.578, 6.45, 11.649], [4.305, 12.216, 9.499], [8.139, 7.103, 2.951], [3.498, 4.956, 10.774], [11.678, 3.419, 12.629], [4.963, 2.073, 11.27], [0.536, 11.966, 10.334], [1.269, 10.519, 6.943], [12.352, 5.431, 2.099], [6.789, 0.847, 6.397], [11.132, 2.304, 6.152], [6.063, 10.114, 11.514], [10.29, 10.332, 7.522], [2.844, 7.036, 4.987]]}}, "run_times": ["a learned potential's quench at 0.5 K/ps in LAMMPS, 4 melts to a run, 4 runs (400 atoms): 5,099 to 9,292 s each on 4 vCPUs (AMD EPYC, Intel Xeon).", "a learned potential's quench of 6 small cells in LAMMPS (78 atoms): 336 s on 4 vCPUs (AMD EPYC).", "r²SCAN-D3 relaxation, 6 runs (78 to 79 atoms): 107 to 542 s each on 16 vCPUs (AMD EPYC).", "r²SCAN-D3 single point, 6 runs (78 to 79 atoms): 10 to 16 s each on 16 vCPUs (AMD EPYC).", "HSE06 single point, 6 runs (78 to 79 atoms): 18 to 38 s each on 16 vCPUs (AMD EPYC, Intel Xeon)."]}